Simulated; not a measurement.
{"formula": "TlRa2BiO6", "space_group": "I4/m", "property": "band gap", "method": {"name": "HSE06, without phonons or spin–orbit coupling, but for the values that name the coupling", "program": "dft", "known_error": "In our tests on 27 semiconductors to which it gave under 1 eV, HSE06 missed the measured gap by 0.2 eV on average."}, "notes": ["The change that spin–orbit coupling makes to the gap is from HSE06 made self-consistent with it.", "Coordinates of k are in the reciprocal axes of the conventional cell.", "The remaining notes are on the crystal's structure and ground state.", "Nearly all the compounds of Ra from which the hull is built are copies of like elements' compounds, so a missing competing phase is likelier than usual."], "structure": {"cell": {"a": 6.111, "c": 8.788}, "sites": [["Tl", "2a", 0, 0, 0], ["Ra", "4d", 0, 0.5, 0.25], ["Bi", "2b", 0, 0, 0.5], ["O", "4e", 0, 0, 0.2605], ["O", "8h", 0.2264, 0.2868, 0]], "relaxed_in": "r²SCAN", "starting_structure": "a guess, made by putting other elements into another crystal's structure, with its cell estimated from like compounds, by learned potentials and a fit to DFT's volumes"}, "values": {"band_gap_eV": 0.19, "gap_type": "direct", "valence_top_at": "Γ", "conduction_bottom_at": "Γ", "least_direct_gap_eV": 0.19, "band_gap_with_spin_orbit_eV": 0.17, "least_direct_gap_with_spin_orbit_eV": 0.17}, "ground_state": {"method": "r²SCAN", "program": "dft", "energy_above_hull_meV_per_atom": 0, "band_gap_eV": 0.12, "band_gap_with_spin_orbit_eV": 0.09, "magnetic_order": "none"}, "notes_on_the_results": {"notes": ["The valence bands are as high at the zone-boundary point k = (0, 0, 1), to within 0.01 eV.", "The coupling changes the ground state's gap by at most a third, and on average narrows its direct gaps by under a third of the least one, so the bands are taken not to be inverted by it.", "The remaining notes are on the crystal's structure and ground state.", "The crystal's relaxation began in space group P-1 with 10 atoms in the primitive cell, and ended within 0.03 Å of the higher symmetry of space group I4/m."]}, "run_times": {"this_property": ["HSE06 single point with band energies, 8 runs (10 atoms): from 18 s (48 k-points, bands at 7 k-points) to 48 s (5×5×5 k-mesh, bands at 7 k-points) on 16 vCPUs, summing to 3.8 min.", "HSE06+SOC single point with band energies, 3 runs (10 atoms, 60 k-points): from 16 min (bands at 2 k-points) to 26 min (bands at 7 k-points) on 32 vCPUs (Intel Xeon), summing to 68 min.", "Together these used 37 vCPU-hours."]}}